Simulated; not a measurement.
{"property": "nucleation of a metal on a surface: a small cluster, flat against heaped", "metal": "Ag", "atoms": 3, "substrate": "Mo(110), with half a layer of O in threefold hollows (2×1)", "series": ["Ag clusters on Mo(110), with half a layer of O in threefold hollows (2×1), by the number of atoms", "Clusters of 3 atoms on Mo(110), with half a layer of O in threefold hollows (2×1), by the metal", "Clusters of 3 Ag atoms, by the substrate"], "slab": "The slab was cut from the bulk crystal, with 4 atomic layers. The lowest 2 are held at the bulk's places. Its cell has 72 atoms. The pattern of O is borrowed from W(110).", "method": "Plane-wave PAW DFT, with a dipole correction, a 3×3 k-mesh and 0.15 eV of Gaussian smearing, from which the energies are extrapolated to none. r²SCAN+rVV10 (cutoff 570 eV) chose the structures. RPBE (510 eV) and PBEsol (510 eV) relaxed those again wherever they give a value, with no wider search. All are on r²SCAN+rVV10's lattice. In the DFT code each final energy had a search for lower electronic states with collinear spins, which doesn't try every magnetic order. There is no spin–orbit, zero-point or thermal term, and no vibrations were calculated. The free atom is in each method's lowest state, which needn't be the real atom's.", "search": "The learned potentials PET-MAD-S v1.6.0 and PET-OMat-S v1.0.0 (with D3) and a third one relaxed 406 random, grown and altered starts, and any that split or came within 4.3 Å of its periodic image was dropped. r²SCAN+rVV10 at 450 eV on a 2×2 k-mesh shifted off Γ began to relax 10 of their low structures, and went on with 3, of which 3 had the full settings. A potential also chose some of the relaxations' steps, but every structure here ends on DFT's own forces (at most 0.06 eV/Å, or 0.08 in the other relaxed methods).", "definitions": "A cluster is heaped if an atom sits on top of others, or stands over 1.2 Å above one and clearly further from the slab, so an upright one counts. Any other is called flat, and can be tilted, puckered or even three-dimensional. Either may be a saddle. One under which a bond of the slab has parted counts apart, as reacted. Reactions, alloying and defects weren't searched for. But for their difference, the energies are of the lower of flat and heaped, and a positive binding is a gain.", "known_errors": "This method missed our own marks against measurements. In r²SCAN+rVV10, dimers' binding on metals had a median error of 47% (0.09 eV; always guessing the measured median gives 34%), too strong in 6 of 14, with the right sign in 10 of 11 changes over 0.1 eV. Lone atoms' binding, nearly all on metals, had a median error of 26% (0.53 eV; always guessing the measured median gives 15%), too strong in 21 of 26, with the right sign in 48 of 62 changes over 0.1 eV. Whether the flat cluster of six is the lower gave the observed wetting in 50 of 59 pairs, and wrongly said 'wets' in 9 and 'does not wet' in 0, while guessing that metals alone are wetted gets 50. No nitride, silica or passivated face was among these. A search of twice the effort from another seed, on 25 random pairs of this sort, ended over 0.1 eV lower for 8 of 129 structures and as much higher for 1 (by at most 1.2 eV, or 11% of that one's binding against free atoms). It found 6 forms that the first hadn't, and missed 3. With a denser mesh (and a metal one layer thicker) or a wider sheet, the binding per atom of 12 clusters of four against free atoms moved by at most 0.09 eV (2%). Heaped less flat moved by at most 0.11 eV (10% of its mean size), but for one case whose new search missed the lowest heap, by 2.0 eV.", "doubts": ["Some of these results are doubtful; see the notes after them."], "energies_eV": {"heaped less flat, for the whole cluster (positive if flat is lower)": {"r²SCAN+rVV10": 0.69, "RPBE": 0.25, "PBEsol": 0.66}, "binding per atom, against lone adatoms": {"r²SCAN+rVV10": 0.19, "RPBE": 0.13, "PBEsol": 0.2}, "binding of the last atom, against a lone adatom": {"r²SCAN+rVV10": 0.31, "RPBE": 0.2, "PBEsol": 0.33}, "energy per atom over the bulk metal": {"r²SCAN+rVV10": 0.59, "RPBE": 0.39, "PBEsol": 0.55}, "binding per atom, against free atoms": {"r²SCAN+rVV10": 2.58, "RPBE": 1.62, "PBEsol": 2.54}}, "agreement_on_the_sign": {"heaped less flat, for the whole cluster (positive if flat is lower)": "all 3 methods agree", "binding per atom, against lone adatoms": "all 3 methods agree"}, "structures_in_r²SCAN+rVV10": {"surface_cell_ang": [[10.89, 0.0], [-3.63, 10.27]], "flat": {"shape": "a line", "raised_atoms": 0, "distances_between_neighbours_ang": [2.77, 2.77], "each_atom's_nearest_in_the_slab_ang": ["Mo 2.83, Mo 2.89, Mo 2.90, O 2.99, O 3.14", "Mo 2.81, Mo 2.83, Mo 2.87, O 2.94, O 3.10, O 3.22", "Mo 2.80, Mo 2.85, Mo 2.85, O 2.99, O 3.03"], "heights_over_the_clean_slab's_highest_atom_but_H_ang": [1.23, 1.14, 1.16], "largest_move_of_a_slab_atom_but_H_ang": 0.12, "bader_charge_e": -0.11, "atoms'_Hirshfeld_moments_muB": [0.0, 0.0, 0.0], "moment_of_the_cell_muB": 0.0, "work_function_eV": 4.29, "binding_within_the_cluster_lifted_off_and_frozen_eV": 2.58, "binding_of_that_frozen_cluster_to_the_slab_eV": 5.18, "distance_to_its_periodic_image_ang": 5.4, "atoms_from_its_middle_ang": ["Ag -0.01 0.00 0.05", "Ag -0.92 2.61 -0.04", "Ag 0.93 -2.60 -0.01"], "nearest_slab_atoms_ang": ["Mo 1.36 -1.03 -2.29", "Mo -0.46 4.12 -2.36", "Mo -2.17 1.39 -2.27", "Mo 0.46 1.50 -2.30", "Mo -0.35 -3.75 -2.28", "Mo 2.28 -3.65 -2.30", "Mo -1.27 -1.18 -2.27", "O -3.63 2.32 -1.16", "O -2.73 -0.27 -1.16", "O -1.81 -2.84 -1.17", "O 3.73 -2.80 -1.16", "O 1.96 2.36 -1.16", "O 2.89 -0.20 -1.15", "O 1.01 4.92 -1.17", "Mo -3.05 3.96 -2.27"]}, "heaped": {"shape": "planar", "raised_atoms": 1, "distances_between_neighbours_ang": [2.66, 2.66, 2.81], "each_atom's_nearest_in_the_slab_ang": ["Mo 2.82, Mo 2.85, Mo 2.87, O 2.98, O 3.03", "Mo 2.82, Mo 2.86, Mo 2.90, O 2.93, O 3.12, O 3.22", "O 4.25"], "heights_over_the_clean_slab's_highest_atom_but_H_ang": [1.18, 1.16, 3.43], "largest_move_of_a_slab_atom_but_H_ang": 0.08, "bader_charge_e": -0.03, "atoms'_Hirshfeld_moments_muB": [0.0, 0.0, 0.0], "moment_of_the_cell_muB": 0.0, "work_function_eV": 4.44, "binding_within_the_cluster_lifted_off_and_frozen_eV": 2.87, "binding_of_that_frozen_cluster_to_the_slab_eV": 4.19, "distance_to_its_periodic_image_ang": 8.1, "atoms_from_its_middle_ang": ["Ag 0.46 -1.34 -0.74", "Ag -0.51 1.30 -0.76", "Ag 0.05 0.03 1.50"], "nearest_slab_atoms_ang": ["Mo -0.01 2.78 -3.11", "Mo 0.90 0.22 -3.06", "Mo -0.81 -2.49 -3.02", "Mo -1.74 0.07 -3.03", "Mo 1.80 -2.38 -3.05", "O -3.19 1.01 -1.90", "O -2.27 -1.57 -1.91", "O 3.26 -1.54 -1.90", "O 2.39 1.05 -1.90", "O 1.43 3.60 -1.91", "Mo -2.59 2.65 -3.00"]}}, "lone_adatom": {"binding_against_the_free_atom_eV": {"r²SCAN+rVV10": 2.39, "RPBE": 1.5, "PBEsol": 2.33}, "in_r²SCAN+rVV10": {"each_atom's_nearest_in_the_slab_ang": ["Mo 2.78, Mo 2.81, Mo 2.83, O 2.96, O 3.02"], "heights_over_the_clean_slab's_highest_atom_but_H_ang": [1.1], "largest_move_of_a_slab_atom_but_H_ang": 0.06, "bader_charge_e": 0.02, "atoms'_Hirshfeld_moments_muB": [0.0], "moment_of_the_cell_muB": 0.0, "work_function_eV": 4.63}}, "free_atom's_unpaired_electrons": {"r²SCAN+rVV10": 1.0, "RPBE": 1.0, "PBEsol": 1.0}, "bulk_metal_cohesive_energy_eV": {"r²SCAN+rVV10": 3.17, "RPBE": 2.02, "PBEsol": 3.09}, "clean_slab_in_r²SCAN+rVV10": {"work_function_eV": 5.16}, "other_runs": "Those of the lone adatom, the clean slab and the other references are in this pair's record of two atoms, and each smaller cluster's in its own.", "notes_on_the_results": {"doubts": ["With 2 Ag a reacted structure lies lower in r²SCAN+rVV10, so the intact ones that the energies use are only metastable."]}, "run_times": ["relaxations with a learned potential, and not DFT, 4 runs (75 atoms): 1 to 12 s each on one shared H100.", "search for a cluster's structures on the learned potential PET-MAD-S v1.6.0 (75 atoms): 235 s on 8 vCPUs (Intel Xeon).", "search for a cluster's structures on the learned potential PET-OMat-S v1.0.0 (75 atoms): 691 s on 8 vCPUs (Intel Xeon).", "r²SCAN+rVV10 points of a first look at a cluster, in the DFT code, 5 runs (75 atoms): 10 to 13 s each on one H100.", "r²SCAN+rVV10 points of a first look at a cluster (first steps chosen on PET-MAD-S v1.6.0, corrected to them), in the DFT code, 3 runs (75 atoms): 24 to 27 s each on one H100.", "r²SCAN+rVV10 points of a first look at a cluster (first steps chosen on PET-OMat-S v1.0.0, corrected to them), in the DFT code, 2 runs (75 atoms): 16 to 19 s each on one H100.", "r²SCAN+rVV10 points that relax a cluster, with the search for lower states (first steps chosen on PET-MAD-S v1.6.0, corrected to them), in the DFT code, 2 runs (75 atoms): 55 to 57 s each on one H100.", "r²SCAN+rVV10 points that relax a cluster, with the search for lower states, in the DFT code (75 atoms): 104 s on one H100.", "RPBE points that relax a cluster, with the search for lower states (first steps chosen on PET-MAD-S v1.6.0, corrected to them), in the DFT code, 2 runs (75 atoms): 35 s each on one H100.", "PBEsol points that relax a cluster, with the search for lower states (first steps chosen on PET-MAD-S v1.6.0, corrected to them), in the DFT code, 2 runs (75 atoms): 31 to 33 s each on one H100.", "r²SCAN+rVV10 single points of a cluster lifted off its slab, with the search for lower states, in the DFT code, 2 runs (3 atoms): 10 to 23 s each on one H100."]}